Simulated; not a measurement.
{"series": "The slip by 1/6[1 1 -2] on (1 1 1), in the glide set in zinc-blende crystals", "what_changes": "the crystal", "about": "These values are gathered from the members' own records, and the series may have further members that aren't given here. A pair of members is compared in the methods that have both. The methods disagree on it if two put it in opposite orders, each by more than any stated margin, and it's otherwise too close to tell if one is within that margin. Signs are counted likewise. A percentage is null where the mean size is within the margin. Agreement between methods doesn't show that they're right.", "quantities": [{"quantity": "the highest energy on the straight path, in mJ/m²", "methods_and_checks": ["r²SCAN relaxed a member in the DFT code, with plane waves and PAW, and any other functional is a single point on that structure, scaled to its own volume but for HSE06 and TASK. The energy of slip hasn't been checked against measurements."], "members": [{"member": "BeSe", "r2SCAN": 983.0, "HSE06": 1018.0, "PBEsol": 1059.0, "LDA": 1115.0}, {"member": "BeTe", "r2SCAN": 841.0, "HSE06": 873.0, "PBEsol": 920.0, "LDA": 962.0}, {"member": "BN", "r2SCAN": 3567.0, "HSE06": 3695.0, "PBEsol": 3597.0, "LDA": 3775.0}, {"member": "BP", "r2SCAN": 2890.0, "HSE06": 3059.0, "PBEsol": 2762.0, "LDA": 2838.0}, {"member": "BAs", "r2SCAN": 2486.0, "HSE06": 2615.0, "PBEsol": 2378.0, "LDA": 2448.0}, {"member": "AlN", "r2SCAN": 2289.0, "HSE06": 2281.0, "PBEsol": 2172.0, "LDA": 2295.0}, {"member": "AlP", "r2SCAN": 1472.0, "HSE06": 1481.0, "PBEsol": 1424.0, "LDA": 1465.0}, {"member": "AlAs", "r2SCAN": 1344.0, "HSE06": 1358.0, "PBEsol": 1297.0, "LDA": 1338.0}, {"member": "AlSb", "r2SCAN": 1130.0, "HSE06": 1143.0, "PBEsol": 1097.0, "LDA": 1127.0}, {"member": "SiC", "note": "In HSE06 the DFT code warned of small_band_overlap. That is a numerical caution on a cell with little or no gap, and not a finding.", "r2SCAN": 3069.0, "HSE06": 3145.0, "PBEsol": 2910.0, "LDA": 3009.0}, {"member": "ZnS", "r2SCAN": 775.0, "HSE06": 769.0, "PBEsol": 805.0, "LDA": 885.0}, {"member": "ZnSe", "r2SCAN": 714.0, "HSE06": 708.0, "PBEsol": 750.0, "LDA": 821.0}, {"member": "ZnTe", "r2SCAN": 616.0, "HSE06": 612.0, "PBEsol": 661.0, "LDA": 720.0}, {"member": "GaN", "r2SCAN": 1843.0, "HSE06": 1853.0, "PBEsol": 1775.0, "LDA": 1895.0}, {"member": "GaP", "r2SCAN": 1437.0, "HSE06": 1447.0, "PBEsol": 1412.0, "LDA": 1479.0}, {"member": "GaAs", "r2SCAN": 1332.0, "HSE06": 1341.0, "PBEsol": 1292.0, "LDA": 1358.0}, {"member": "GaSb", "note": "In HSE06 the DFT code warned of gap_may_close. That is a numerical caution on a cell with little or no gap, and not a finding.", "r2SCAN": 1115.0, "HSE06": 1137.0, "PBEsol": 1056.0, "LDA": 1111.0}, {"member": "CdS", "r2SCAN": 613.0, "HSE06": 591.0, "PBEsol": 631.0, "LDA": 702.0}, {"member": "CdSe", "r2SCAN": 576.0, "HSE06": 559.0, "PBEsol": 602.0, "LDA": 669.0}, {"member": "CdTe", "r2SCAN": 503.0, "HSE06": 492.0, "PBEsol": 541.0, "LDA": 600.0}, {"member": "InP", "r2SCAN": 1105.0, "HSE06": 1111.0, "PBEsol": 1105.0, "LDA": 1166.0}, {"member": "InAs", "note": "In HSE06 the DFT code warned of gap_may_close. That is a numerical caution on a cell with little or no gap, and not a finding.", "r2SCAN": 1044.0, "HSE06": 1054.0, "PBEsol": 1031.0, "LDA": 1094.0}, {"member": "InSb", "note": "In HSE06 the DFT code warned of gap_may_close. That is a numerical caution on a cell with little or no gap, and not a finding.", "r2SCAN": 912.0, "HSE06": 929.0, "PBEsol": 887.0, "LDA": 942.0}], "agreement": {"margin": 5.0, "all methods": {"on_each_member's_sign": {"agree": 23, "disagree": 0}, "on_each_pair's_order": {"agree": 245, "disagree": 6, "too_close_to_tell": 2}}, "HSE06 against r2SCAN": {"on_each_member's_sign": {"agree": 23, "disagree": 0}, "on_each_pair's_order": {"agree": 252, "disagree": 0, "too_close_to_tell": 1}, "mean_difference": 26.7, "mean_absolute_difference_as_percent_of_the_mean_size": 2.3, "mean_absolute_difference_in_changes_between_members_as_percent_of_their_mean_size": 5.2}, "PBEsol against r2SCAN": {"on_each_member's_sign": {"agree": 23, "disagree": 0}, "on_each_pair's_order": {"agree": 246, "disagree": 4, "too_close_to_tell": 3}, "mean_difference": -21.4, "mean_absolute_difference_as_percent_of_the_mean_size": 3.8, "mean_absolute_difference_in_changes_between_members_as_percent_of_their_mean_size": 8.0}, "LDA against r2SCAN": {"on_each_member's_sign": {"agree": 23, "disagree": 0}, "on_each_pair's_order": {"agree": 245, "disagree": 6, "too_close_to_tell": 2}, "mean_difference": 50.3, "mean_absolute_difference_as_percent_of_the_mean_size": 4.6, "mean_absolute_difference_in_changes_between_members_as_percent_of_their_mean_size": 8.2}}}]}